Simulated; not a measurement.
{"series": "Single impacts of Ne at 25 eV on Si(100)-(2×1), with one Br on each dimer atom, along the normal", "what_changes": "the aim", "about": "These values are gathered from the members' own records, and the series may have further members that aren't given here. A pair of members is compared in the methods that have both. The methods disagree on it if two put it in opposite orders, each by more than any stated margin, and it's otherwise too close to tell if one is within that margin. Signs are counted likewise. A percentage is null where the mean size is within the margin. Agreement between methods doesn't show that they're right.", "quantities": [{"quantity": "the share of its energy that the projectile takes away, in %", "methods_and_checks": ["Each value is from one trajectory of a neutral atom into a slab at rest, by Born–Oppenheimer dynamics in VASP in the functional that is named. It hasn't been checked against measurements. The periodic cells are small, which can change what leaves and the damage. Such cells were tested against much larger ones with Ar, on a learned potential. Where either cell lost an atom off its top, both lost as many in about 70%. The counts of broken bonds differed by 28% of their mean. Bonds are judged by distance."], "members": [{"member": "a point 0.1 Å from the highest Si atom", "note": "In r²SCAN: The Ne is reflected, and keeps 9.25 eV (37.0% of its energy). Nothing else leaves within 499 fs. Once relaxed, atoms of the slab that have moved by over 1 Å: 2 Br (the deepest began 2.1 Å above the host's top). The furthest move is 3.52 Å. Bonds between its remaining atoms that are broken: 1 Si–Br and 1 Si–Si. New ones: 2 Si–Br (2.36 to 2.42 Å).", "r²SCAN": 37.0}, {"member": "point 1 of an evenly scattered sequence", "note": "In r²SCAN: The Ne is reflected, and keeps 5.89 eV (23.5% of its energy). Knocked off the top: Br. Once relaxed, atoms of the slab that have moved by over 1 Å: 1 Si and 1 Br (the deepest began level with the host's top). The furthest move is 2.25 Å. Bonds between its remaining atoms that are broken: 1 Si–Br and 1 Si–Si. New ones: 1 Si–Br and 1 Si–Si (2.24 to 2.41 Å).", "r²SCAN": 23.5}]}, {"quantity": "the projectile's greatest depth beneath the host's highest atom, in Å", "methods_and_checks": ["Each value is from one trajectory of a neutral atom into a slab at rest, by Born–Oppenheimer dynamics in VASP in the functional that is named. It hasn't been checked against measurements."], "members": [{"member": "a point 0.1 Å from the highest Si atom", "r²SCAN": -2.81}, {"member": "point 1 of an evenly scattered sequence", "r²SCAN": -0.78}]}, {"quantity": "the greatest kinetic energy of any of the slab's atoms, in eV", "methods_and_checks": ["Each value is from one trajectory of a neutral atom into a slab at rest, by Born–Oppenheimer dynamics in VASP in the functional that is named. It hasn't been checked against measurements."], "members": [{"member": "a point 0.1 Å from the highest Si atom", "r²SCAN": 8.43}, {"member": "point 1 of an evenly scattered sequence", "r²SCAN": 7.82}]}, {"quantity": "the potential energy at the step with the greatest force on the projectile, in eV", "methods_and_checks": ["Single points in VASP on structures from one r²SCAN trajectory for each member, counted from the slab at rest and the projectile far away. All the methods share those structures, and what an impact leaves is partly chance, so their agreement doesn't make a jump between members a trend. No such energy has been checked against a measurement."], "members": [{"member": "a point 0.1 Å from the highest Si atom", "r²SCAN": 14.86, "r²SCAN+rVV10": 14.78, "PBEsol": 14.25, "RPBE": 15.1}, {"member": "point 1 of an evenly scattered sequence", "r²SCAN": 12.54, "r²SCAN+rVV10": 12.46, "PBEsol": 11.97, "RPBE": 12.76}], "agreement": {"margin": 0.2, "all methods": {"on_each_member's_sign": {"agree": 2, "disagree": 0}, "on_each_pair's_order": {"agree": 1, "disagree": 0}}, "r²SCAN+rVV10 against r²SCAN": {"on_each_member's_sign": {"agree": 2, "disagree": 0}, "on_each_pair's_order": {"agree": 1, "disagree": 0}, "mean_difference": -0.08, "mean_absolute_difference_as_percent_of_the_mean_size": 0.6, "mean_absolute_difference_in_changes_between_members_as_percent_of_their_mean_size": 0.0}, "PBEsol against r²SCAN": {"on_each_member's_sign": {"agree": 2, "disagree": 0}, "on_each_pair's_order": {"agree": 1, "disagree": 0}, "mean_difference": -0.59, "mean_absolute_difference_as_percent_of_the_mean_size": 4.3, "mean_absolute_difference_in_changes_between_members_as_percent_of_their_mean_size": 1.7}, "RPBE against r²SCAN": {"on_each_member's_sign": {"agree": 2, "disagree": 0}, "on_each_pair's_order": {"agree": 1, "disagree": 0}, "mean_difference": 0.23, "mean_absolute_difference_as_percent_of_the_mean_size": 1.7, "mean_absolute_difference_in_changes_between_members_as_percent_of_their_mean_size": 0.9}}}, {"quantity": "the lasting energy of the relaxed slab and of all that left it, in eV", "methods_and_checks": ["Single points in VASP on structures from one r²SCAN trajectory for each member, counted from the slab at rest and the projectile far away. All the methods share those structures, and what an impact leaves is partly chance, so their agreement doesn't make a jump between members a trend. No such energy has been checked against a measurement. The periodic cells are small, which can change what leaves and the damage. Such cells were tested against much larger ones with Ar, on a learned potential. Where either cell lost an atom off its top, both lost as many in about 70%. The counts of broken bonds differed by 28% of their mean. Bonds are judged by distance."], "members": [{"member": "a point 0.1 Å from the highest Si atom", "note": "One k-point couples the damage to its periodic images, so each method's value includes +0.16 eV, by which a shifted 2×2 mesh changes r²SCAN's on the same structures.", "r²SCAN": 3.11, "r²SCAN+rVV10": 3.02, "PBEsol": 2.6, "RPBE": 3.21}, {"member": "point 1 of an evenly scattered sequence", "note": "One k-point couples the damage to its periodic images, so each method's value includes +0.21 eV, by which a shifted 2×2 mesh changes r²SCAN's on the same structures.", "r²SCAN": 5.16, "r²SCAN+rVV10": 5.26, "PBEsol": 5.06, "RPBE": 4.85}], "agreement": {"margin": 0.3, "all methods": {"on_each_member's_sign": {"agree": 2, "disagree": 0}, "on_each_pair's_order": {"agree": 1, "disagree": 0}}, "r²SCAN+rVV10 against r²SCAN": {"on_each_member's_sign": {"agree": 2, "disagree": 0}, "on_each_pair's_order": {"agree": 1, "disagree": 0}, "mean_difference": 0.005, "mean_absolute_difference_as_percent_of_the_mean_size": 2.3, "mean_absolute_difference_in_changes_between_members_as_percent_of_their_mean_size": 9.3}, "PBEsol against r²SCAN": {"on_each_member's_sign": {"agree": 2, "disagree": 0}, "on_each_pair's_order": {"agree": 1, "disagree": 0}, "mean_difference": -0.305, "mean_absolute_difference_as_percent_of_the_mean_size": 7.4, "mean_absolute_difference_in_changes_between_members_as_percent_of_their_mean_size": 20.0}, "RPBE against r²SCAN": {"on_each_member's_sign": {"agree": 2, "disagree": 0}, "on_each_pair's_order": {"agree": 1, "disagree": 0}, "mean_difference": -0.105, "mean_absolute_difference_as_percent_of_the_mean_size": 5.0, "mean_absolute_difference_in_changes_between_members_as_percent_of_their_mean_size": 20.0}}}]}